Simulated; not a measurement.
{"material": "C2/m HgCdO₂(100) on F-43m BeS(110)", "family": "junctions of semiconductors and insulators", "design": {"substrate": "BeS", "film": "HgCdO2", "fit": 1}, "method": "One abrupt interface between two stoichiometric slabs in vacuum, at 0 K, with the film strained to the substrate. Indices are on the axes of each space group's standard setting. Each crystal was relaxed beforehand in r²SCAN+rVV10 in VASP. The learned potential PET-MAD ranked its faces and endings, and with D3 chose the arrangement, and but for magnetic metals and some other magnets set the film's thinning and inner displacements and each slab's far face, which DFT holds as they are. r²SCAN+rVV10 in our DFT code (PAW, 480 eV, dipole correction) relaxed up to 6 Å on each side of the interface, and the same atoms of each slab alone, for up to three pairs of endings. The values are those of the pair with the highest work of separation less the cost of its two cuts, which is the potential's less what the bare slabs gain in DFT. Band edges are those of the unstrained bulk crystals in HSE06, plus any spin–orbit shift from r²SCAN in VASP, lined up by the atoms' potentials in each slab's middle, and followed to the interface along any field there.", "check_against_measurements": {"summary": "The valence offsets were compared with published measurements on 103 pairs, whatever face was measured, and the conduction offsets on 40, many of them derived from measured gaps. They were 0.91 and 0.93 eV off (root mean square). Half of the valence offsets were within 0.38 eV, but 19 missed by over 1 eV, and the worst by 3.9 eV. Sorted afterwards, those with a face that is said to be made neutral by a partly filled plane, or with a warning of a field, did no better than predicting no change, and those with a gap of over 6 eV were about 1.2 eV off. The work and the dipole are unchecked. About a fifth of the library was added after this comparison: most of its magnets, ordered alloys and semimetals, every crystal of over 24 atoms, and those with Pr, Nd or a noble gas.", "properties": {"valence offset": {"bar": "missed, with a mean error in a change of 0.92 eV, against a bar of 0.35 and 1.76 for predicting no change", "least_change_taken_as_resolved": "0.95 eV"}, "conduction offset": {"bar": "missed, with a mean error in a change of 0.70 eV, against a bar of 0.35 and 1.42 for predicting no change", "least_change_taken_as_resolved": "0.95 eV"}}}, "known_limit": "Our DFT code often warns that a k-mesh, which is shifted off Γ, lacks the crystal's symmetry. For 107 bulk crystals with that warning, the HSE06 gaps were within 0.1 eV of VASP's. Its effect on the slabs is untested.", "warnings": ["Nothing tests how far the two crystals would react in time, or whether this interface could be grown. Other faces, endings or oxygen contents can give very different values."], "substrate": {"formula": "BeS", "space_group": "F-43m", "lattice_lengths_A": [4.865, 4.865, 4.865], "face": "(110)", "cells_in_the_ending": 1, "outer_planes_before_relaxing": "BeS, BeS at 1.7 Å", "on_the_relaxed_bare_face": "each element's outermost atom lies at a depth of 0.0 Å for S and 0.5 Å for Be", "hse06_gap_eV": 4.08, "r2scan_rvv10_gap_without_spin_orbit_coupling_eV": 3.53, "spin_orbit_coupling_included": false, "bare_ionisation_energy_eV": 7.18, "bare_electron_affinity_eV": 3.1}, "film": {"formula": "HgCdO2", "space_group": "C2/m", "lattice_lengths_A": [6.019, 3.463, 6.466], "face": "(100)", "cells_in_the_ending": 1, "outer_planes_before_relaxing": "O, HgCd at 0.7 Å, O at 1.4 Å, O at 2.9 Å", "on_the_relaxed_bare_face": "each element's outermost atom lies at a depth of 0.0 Å for O, 0.6 Å for Hg and 0.6 Å for Cd", "note": "The lattice lengths are the unstrained crystal's, and the bare levels the strained film's.", "hse06_gap_eV": 1.85, "r2scan_rvv10_gap_without_spin_orbit_coupling_eV": 0.79, "spin_orbit_coupling_included": true, "bare_ionisation_energy_eV": 6.48, "bare_electron_affinity_eV": 4.63}, "fit": "3 cells of HgCdO₂(100) on 4 of BeS(110), with [010] along [1-10], in 66.9 Å² and 184 atoms; the film is strained by +0.3% and −0.7% in the plane and +0.7% along its normal", "values": {"valence_offset_eV": -0.18, "conduction_offset_eV": -2.4, "work_of_separation_J_per_m2": 0.96, "shortest_distance_across_A": 1.59, "interface_dipole_eV": -0.87, "alignment": "staggered (type II), with the lower conduction edge in HgCdO₂ and the higher valence edge in BeS"}, "standard_errors": {}, "definitions": {"valence_offset_eV": "The film's valence edge less the substrate's.", "conduction_offset_eV": "The film's conduction edge less the substrate's.", "work_of_separation_J_per_m2": "The energy to part the interface into two relaxed slabs, with the film still strained.", "shortest_distance_across_A": "The shortest distance between an atom of the substrate and one of the film.", "interface_dipole_eV": "How far joining raises the film's levels against the substrate's, from where a common vacuum level puts them."}, "search": ["the learned potential PET-MAD, with D3's dispersion, relaxed 32 placings, and has a work of separation of 0.98 J/m² for this one", "BeS ends, before relaxing and in one cell of its face, in BeS, BeS at 1.7 Å", "HgCdO₂ ends, before relaxing and in one cell of its face, in O, HgCd at 0.7 Å, O at 1.4 Å, O at 2.9 Å"], "other_endings": [], "bonding": "shortest distance across 1.59 Å (O–Be, the film's atom first); contacts within 1.17 times their covalent radii and 0.7 Å of both atoms' shortest: O–Be 3.0 per nm² at 1.59–1.62 Å, Cd–S 3.0 per nm² at 2.60–2.68 Å", "structure": {"cell_A": [[3.44, 0.0, 0.0], [0.0, 19.459, 0.0], [0.0, 0.0, 56.0]], "symbols": "Be S Be S Be S Be S Be S Be S Be S Be S Be S Be S Be S Be S Be S Be S Be S Be S Be S Be S Be S Be S Be S Be S Be S Be S Be S Be S Be S Be S Be S Be S Be S Be S Be S Be S Be S Be S Be S Be S Be S Be S Be S Be S Be S Be S O Hg Cd O O Hg Cd O O Hg Cd O O Hg Cd O O Hg Cd O O Hg Cd O O Hg Cd O O Hg Cd O O Hg Cd O O Hg Cd O O Hg Cd O O Hg Cd O O Hg Cd O O Hg Cd O O Hg Cd O O Hg Cd O O Hg Cd O O Hg Cd O O Hg Cd O O Hg Cd O O Hg Cd O O Hg Cd O O Hg Cd O O Hg Cd O", "substrate_atoms": 88, "positions_from_the_learned_potential_A": [[3.44, 19.12, 8.07], [1.72, 3.59, 7.57], [1.72, 2.43, 9.32], [0.0, 1.22, 9.38], [0.0, 19.46, 11.11], [1.72, 3.64, 11.08], [1.72, 2.43, 12.8], [0.0, 1.22, 12.8], [0.0, 0.0, 14.52], [1.72, 3.65, 14.52], [1.72, 2.43, 16.24], [0.0, 1.22, 16.24], [0.0, 0.0, 17.96], [1.72, 3.65, 17.96], [1.72, 2.43, 19.68], [0.0, 1.22, 19.68], [0.0, 0.05, 21.5], [1.72, 3.61, 21.47], [1.72, 2.4, 23.3], [0.0, 1.15, 23.33], [0.0, 19.03, 25.01], [1.72, 3.73, 24.93], [3.44, 4.53, 8.07], [1.72, 8.45, 7.57], [1.72, 7.3, 9.32], [0.0, 6.08, 9.38], [0.0, 4.86, 11.11], [1.72, 8.51, 11.08], [1.72, 7.3, 12.8], [0.0, 6.08, 12.8], [0.0, 4.86, 14.52], [1.72, 8.51, 14.52], [1.72, 7.3, 16.24], [0.0, 6.08, 16.24], [0.0, 4.86, 17.96], [1.72, 8.51, 17.96], [1.72, 7.3, 19.68], [0.0, 6.08, 19.68], [0.0, 4.84, 21.46], [1.72, 8.53, 21.39], [1.72, 7.3, 23.12], [3.44, 6.13, 23.16], [0.0, 5.0, 25.02], [1.72, 8.62, 24.84], [3.44, 9.39, 8.07], [1.72, 13.32, 7.57], [1.72, 12.16, 9.32], [0.0, 10.95, 9.38], [0.0, 9.73, 11.11], [1.72, 13.37, 11.08], [1.72, 12.16, 12.8], [0.0, 10.95, 12.8], [0.0, 9.73, 14.52], [1.72, 13.38, 14.52], [1.72, 12.16, 16.24], [0.0, 10.95, 16.24], [0.0, 9.73, 17.96], [1.72, 13.38, 17.96], [1.72, 12.16, 19.68], [0.0, 10.95, 19.68], [0.0, 9.72, 21.35], [1.72, 13.36, 21.34], [1.72, 12.22, 23.09], [0.0, 11.02, 23.03], [3.44, 9.55, 24.37], [1.72, 13.39, 24.8], [3.44, 14.26, 8.07], [1.72, 18.18, 7.57], [1.72, 17.03, 9.32], [0.0, 15.81, 9.38], [0.0, 14.59, 11.11], [1.72, 18.24, 11.08], [1.72, 17.03, 12.8], [0.0, 15.81, 12.8], [0.0, 14.59, 14.52], [1.72, 18.24, 14.52], [1.72, 17.03, 16.24], [0.0, 15.81, 16.24], [0.0, 14.59, 17.96], [1.72, 18.24, 17.96], [1.72, 17.03, 19.68], [0.0, 15.81, 19.68], [0.0, 14.55, 21.3], [1.72, 18.27, 21.38], [1.72, 16.94, 22.99], [0.0, 15.76, 22.95], [0.0, 14.29, 24.28], [1.72, 17.89, 24.74], [1.73, 4.05, 48.43], [1.73, 2.16, 47.89], [0.01, 5.29, 47.79], [1.73, 6.74, 47.34], [0.01, 4.93, 45.55], [0.01, 3.08, 44.91], [1.73, 6.33, 45.01], [0.01, 1.21, 44.3], [1.72, 5.71, 42.81], [1.72, 3.89, 42.06], [0.0, 7.14, 42.06], [1.73, 2.08, 41.3], [0.0, 6.46, 39.88], [0.0, 4.65, 39.13], [1.72, 1.41, 39.12], [0.01, 2.83, 38.37], [1.72, 7.22, 36.94], [1.72, 5.4, 36.19], [0.0, 2.16, 36.19], [1.73, 3.59, 35.44], [0.0, 1.49, 34.01], [0.0, 6.16, 33.26], [1.72, 2.91, 33.26], [0.01, 4.34, 32.5], [1.72, 2.31, 31.04], [1.72, 6.98, 30.35], [0.0, 3.74, 30.37], [1.72, 5.15, 29.65], [3.44, 3.33, 28.18], [0.0, 7.68, 27.19], [1.72, 4.61, 27.48], [0.0, 5.79, 26.42], [1.73, 17.02, 48.43], [1.73, 15.13, 47.89], [0.01, 18.26, 47.79], [1.73, 0.26, 47.34], [0.01, 17.9, 45.55], [0.01, 16.05, 44.91], [1.73, 19.3, 45.01], [0.01, 14.19, 44.3], [1.72, 18.68, 42.81], [1.72, 16.87, 42.06], [0.0, 0.65, 42.06], [1.73, 15.05, 41.3], [0.0, 19.44, 39.88], [0.0, 17.62, 39.13], [1.72, 14.38, 39.12], [0.01, 15.81, 38.37], [1.72, 0.73, 36.94], [1.72, 18.37, 36.19], [0.0, 15.13, 36.19], [1.73, 16.56, 35.44], [0.0, 14.46, 34.01], [0.0, 19.13, 33.26], [1.72, 15.89, 33.26], [0.01, 17.31, 32.5], [1.72, 15.31, 30.98], [1.72, 0.49, 30.3], [0.0, 16.71, 30.28], [1.73, 18.12, 29.56], [0.0, 16.23, 27.97], [0.0, 1.56, 27.34], [1.72, 17.6, 27.34], [0.01, 19.22, 26.58], [1.73, 10.53, 48.43], [1.73, 8.65, 47.89], [0.01, 11.77, 47.79], [1.73, 13.23, 47.34], [0.01, 11.42, 45.55], [0.01, 9.57, 44.91], [1.73, 12.82, 45.01], [0.01, 7.7, 44.3], [1.72, 12.2, 42.81], [1.72, 10.38, 42.06], [0.0, 13.62, 42.06], [1.73, 8.57, 41.3], [0.0, 12.95, 39.88], [0.0, 11.13, 39.13], [1.72, 7.89, 39.12], [0.01, 9.32, 38.37], [1.72, 13.7, 36.94], [1.72, 11.89, 36.19], [0.0, 8.65, 36.19], [1.73, 10.07, 35.44], [0.0, 7.97, 34.01], [0.0, 12.64, 33.26], [1.72, 9.4, 33.26], [0.01, 10.83, 32.5], [1.72, 8.81, 31.05], [1.73, 13.42, 30.41], [0.0, 10.15, 30.34], [1.72, 11.53, 29.84], [3.44, 9.51, 28.0], [0.0, 14.27, 27.61], [1.72, 11.03, 27.62], [0.0, 12.33, 27.27]], "relaxed_positions_A": [[3.44, 19.12, 8.07], [1.72, 3.59, 7.57], [1.72, 2.43, 9.32], [0.0, 1.22, 9.38], [0.0, 19.46, 11.11], [1.72, 3.64, 11.08], [1.72, 2.43, 12.8], [0.0, 1.22, 12.8], [0.0, 0.0, 14.52], [1.72, 3.65, 14.52], [1.72, 2.43, 16.24], [0.0, 1.22, 16.24], [0.0, 0.0, 17.96], [1.72, 3.65, 17.96], [1.72, 2.43, 19.68], [0.0, 1.22, 19.68], [0.0, 0.04, 21.49], [1.72, 3.61, 21.48], [1.72, 2.39, 23.31], [0.0, 1.14, 23.34], [0.0, 19.04, 25.01], [1.72, 3.72, 24.96], [3.44, 4.53, 8.07], [1.72, 8.45, 7.57], [1.72, 7.3, 9.32], [0.0, 6.08, 9.38], [0.0, 4.86, 11.11], [1.72, 8.51, 11.08], [1.72, 7.3, 12.8], [0.0, 6.08, 12.8], [0.0, 4.86, 14.52], [1.72, 8.51, 14.52], [1.72, 7.3, 16.24], [0.0, 6.08, 16.24], [0.0, 4.86, 17.96], [1.72, 8.51, 17.96], [1.72, 7.3, 19.68], [0.0, 6.08, 19.68], [0.0, 4.84, 21.46], [1.72, 8.53, 21.4], [1.72, 7.3, 23.12], [3.44, 6.13, 23.19], [0.0, 5.0, 25.04], [1.72, 8.63, 24.87], [3.44, 9.39, 8.07], [1.72, 13.32, 7.57], [1.72, 12.16, 9.32], [0.0, 10.95, 9.38], [0.0, 9.73, 11.11], [1.72, 13.37, 11.08], [1.72, 12.16, 12.8], [0.0, 10.95, 12.8], [0.0, 9.73, 14.52], [1.72, 13.38, 14.52], [1.72, 12.16, 16.24], [0.0, 10.95, 16.24], [0.0, 9.73, 17.96], [1.72, 13.38, 17.96], [1.72, 12.16, 19.68], [0.0, 10.95, 19.68], [0.0, 9.72, 21.35], [1.72, 13.36, 21.35], [1.72, 12.21, 23.09], [0.0, 11.02, 23.04], [3.44, 9.56, 24.39], [1.72, 13.39, 24.82], [3.44, 14.26, 8.07], [1.72, 18.18, 7.57], [1.72, 17.03, 9.32], [0.0, 15.81, 9.38], [0.0, 14.59, 11.11], [1.72, 18.24, 11.08], [1.72, 17.03, 12.8], [0.0, 15.81, 12.8], [0.0, 14.59, 14.52], [1.72, 18.24, 14.52], [1.72, 17.03, 16.24], [0.0, 15.81, 16.24], [0.0, 14.59, 17.96], [1.72, 18.24, 17.96], [1.72, 17.03, 19.68], [0.0, 15.81, 19.68], [0.0, 14.55, 21.3], [1.72, 18.27, 21.39], [1.72, 16.94, 22.99], [0.0, 15.76, 22.95], [0.0, 14.3, 24.3], [1.72, 17.89, 24.75], [1.73, 4.08, 48.42], [1.73, 2.2, 47.88], [0.01, 5.32, 47.78], [1.73, 6.78, 47.33], [0.0, 4.97, 45.55], [0.0, 3.12, 44.9], [1.72, 6.37, 45.0], [0.0, 1.25, 44.29], [1.72, 5.75, 42.8], [1.72, 3.93, 42.05], [0.0, 7.17, 42.05], [1.72, 2.12, 41.29], [-0.0, 6.5, 39.87], [0.0, 4.68, 39.12], [1.72, 1.44, 39.12], [0.0, 2.87, 38.36], [1.72, 7.25, 36.94], [1.72, 5.44, 36.19], [0.0, 2.2, 36.18], [1.72, 3.62, 35.43], [-0.0, 1.52, 34.0], [0.0, 6.19, 33.25], [1.72, 2.95, 33.25], [0.0, 4.38, 32.49], [1.72, 2.33, 31.04], [1.72, 7.0, 30.35], [0.0, 3.75, 30.37], [1.72, 5.16, 29.66], [3.44, 3.32, 28.2], [0.0, 7.67, 27.22], [1.72, 4.6, 27.49], [0.0, 5.79, 26.45], [1.73, 17.05, 48.42], [1.73, 15.17, 47.88], [0.01, 18.29, 47.78], [1.73, 0.29, 47.33], [0.0, 17.94, 45.55], [0.0, 16.09, 44.9], [1.72, 19.34, 45.0], [0.0, 14.22, 44.29], [1.72, 18.72, 42.8], [1.72, 16.9, 42.05], [0.0, 0.69, 42.05], [1.72, 15.09, 41.29], [-0.0, 19.47, 39.87], [0.0, 17.66, 39.12], [1.72, 14.41, 39.12], [0.0, 15.84, 38.36], [1.72, 0.77, 36.94], [1.72, 18.41, 36.19], [0.0, 15.17, 36.18], [1.72, 16.6, 35.43], [-0.0, 14.5, 34.0], [0.0, 19.16, 33.25], [1.72, 15.92, 33.25], [0.0, 17.35, 32.49], [1.72, 15.34, 30.99], [1.72, 0.5, 30.3], [0.0, 16.72, 30.26], [1.72, 18.12, 29.55], [0.0, 16.22, 27.98], [0.0, 1.56, 27.35], [1.72, 17.59, 27.33], [0.0, 19.21, 26.6], [1.73, 10.57, 48.42], [1.73, 8.68, 47.88], [0.01, 11.81, 47.78], [1.73, 13.27, 47.33], [0.0, 11.45, 45.55], [0.0, 9.6, 44.9], [1.72, 12.85, 45.0], [0.0, 7.74, 44.29], [1.72, 12.23, 42.8], [1.72, 10.42, 42.05], [0.0, 13.66, 42.05], [1.72, 8.6, 41.29], [-0.0, 12.99, 39.87], [0.0, 11.17, 39.12], [1.72, 7.93, 39.12], [0.0, 9.36, 38.36], [1.72, 13.74, 36.94], [1.72, 11.92, 36.19], [0.0, 8.68, 36.18], [1.72, 10.11, 35.43], [-0.0, 8.01, 34.0], [0.0, 12.68, 33.25], [1.72, 9.44, 33.25], [0.0, 10.86, 32.49], [1.72, 8.83, 31.06], [1.72, 13.44, 30.42], [0.0, 10.17, 30.33], [1.72, 11.55, 29.85], [3.44, 9.5, 28.03], [0.0, 14.26, 27.61], [1.72, 11.02, 27.63], [0.0, 12.31, 27.27]], "largest_force_eV_per_A": 0.053}, "run_times": ["structure search with the learned potential PET-MAD and D3 (184 atoms): 411 s on 16 vCPUs (AMD EPYC).", "r²SCAN+rVV10 potentials and edges of a bulk crystal in our DFT code, 2 runs (2 to 4 atoms): 4 s each on 16 vCPUs (AMD EPYC).", "HSE06 band edges of a bulk crystal in our DFT code, 2 runs (2 to 4 atoms): 6 s each on 16 vCPUs (AMD EPYC).", "r²SCAN+rVV10 relaxation of a slab in our DFT code, 3 runs (88 to 184 atoms): 53 to 498 s each on 16 vCPUs (AMD EPYC).", "r²SCAN+rVV10 single point of a slab in our DFT code, 3 runs (88 to 184 atoms): 26 to 429 s each on 16 vCPUs (AMD EPYC, Intel Xeon)."]}